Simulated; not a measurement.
{"series": "Paramagnetic pairs with Ca on a site of Hf in monoclinic HfO₂, at the charge +1", "what_changes": "its partner (a small v is a vacancy)", "about": "These values are gathered from the members' own records, and the series may have further members that aren't given here. A pair of members is compared in the methods that have both. The methods disagree on it if two put it in opposite orders, each by more than any stated margin, and it's otherwise too close to tell if one is within that margin. Signs are counted likewise. A percentage is null where the mean size is within the margin. Agreement between methods doesn't show that they're right.", "quantities": [{"quantity": "the principal hyperfine coupling of ¹⁷⁷Hf, for the shell and along the axis where it's largest in HSE06, in MHz", "methods_and_checks": ["These are calculated by DFT in VASP, in HSE06, a dielectric-dependent PBE0, r²SCAN and PBEsol, all at HSE06's static structure, with no spin–orbit coupling. Even in the hybrids, a small isotropic part can be off by tens of per cent or more for that reason, as each record's tests on radicals show. Each cell has one k-point. For the same spin density a coupling goes as 1/S. Against measured couplings, HSE06's median error in size was 7% for nuclei other than transition-metal guests' own, which passed our check, and 39% for those, which missed it: d³ and d⁵ ions were too small, and the d⁷ and d⁸ ions of Co, Ni and Cu too large."], "members": [{"member": "N_O, S = 1", "note": "on site 2 of O's 2 kinds (3 Hf at a mean 2.08 Å in the crystal)", "HSE06": 19.2, "DD-PBE0": 19.3, "r²SCAN": 16.5, "PBEsol": 19.2}, {"member": "S_O, S = 1/2", "note": "on site 2 of O's 2 kinds (3 Hf at a mean 2.08 Å in the crystal); never the lowest charge", "HSE06": -11.7, "DD-PBE0": -11.5, "r²SCAN": -13.3, "PBEsol": -9.44}, {"member": "W_Hf, S = 1/2", "note": "never the lowest charge", "HSE06": -23.2, "DD-PBE0": -22.7, "r²SCAN": -23.1, "PBEsol": -17.4}, {"member": "v_O, S = 1/2", "note": "on site 2 of O's 2 kinds (3 Hf at a mean 2.08 Å in the crystal); never the lowest charge", "HSE06": -19.7, "DD-PBE0": -19.1, "r²SCAN": -19.2, "PBEsol": -14.3}], "agreement": {"margin": 1.0, "all methods": {"on_each_member's_sign": {"agree": 4, "disagree": 0}, "on_each_pair's_order": {"agree": 6, "disagree": 0}}, "DD-PBE0 against HSE06": {"on_each_member's_sign": {"agree": 4, "disagree": 0}, "on_each_pair's_order": {"agree": 6, "disagree": 0}, "mean_difference": 0.35, "mean_absolute_difference_as_percent_of_the_mean_size": 1.9, "mean_absolute_difference_in_changes_between_members_as_percent_of_their_mean_size": 1.3}, "r²SCAN against HSE06": {"on_each_member's_sign": {"agree": 4, "disagree": 0}, "on_each_pair's_order": {"agree": 6, "disagree": 0}, "mean_difference": -0.925, "mean_absolute_difference_as_percent_of_the_mean_size": 6.6, "mean_absolute_difference_in_changes_between_members_as_percent_of_their_mean_size": 8.4}, "PBEsol against HSE06": {"on_each_member's_sign": {"agree": 4, "disagree": 0}, "on_each_pair's_order": {"agree": 6, "disagree": 0}, "mean_difference": 3.36, "mean_absolute_difference_as_percent_of_the_mean_size": 18.2, "mean_absolute_difference_in_changes_between_members_as_percent_of_their_mean_size": 15.2}}}, {"quantity": "the principal hyperfine coupling of ¹⁷O, for the shell and along the axis where it's largest in HSE06, in MHz", "methods_and_checks": ["These are calculated by DFT in VASP, in HSE06, a dielectric-dependent PBE0, r²SCAN and PBEsol, all at HSE06's static structure, with no spin–orbit coupling. Even in the hybrids, a small isotropic part can be off by tens of per cent or more for that reason, as each record's tests on radicals show. Each cell has one k-point. For the same spin density a coupling goes as 1/S. Against measured couplings, HSE06's median error in size was 7% for nuclei other than transition-metal guests' own, which passed our check, and 39% for those, which missed it: d³ and d⁵ ions were too small, and the d⁷ and d⁸ ions of Co, Ni and Cu too large."], "members": [{"member": "N_O, S = 1", "note": "on site 2 of O's 2 kinds (3 Hf at a mean 2.08 Å in the crystal)", "HSE06": -54.3, "DD-PBE0": -52.5, "PBEsol": -38.4}, {"member": "S_O, S = 1/2", "note": "on site 2 of O's 2 kinds (3 Hf at a mean 2.08 Å in the crystal); never the lowest charge", "HSE06": -136.0, "DD-PBE0": -133.0, "r²SCAN": -141.0, "PBEsol": -107.0}, {"member": "W_Hf, S = 1/2", "note": "never the lowest charge", "HSE06": -291.0, "DD-PBE0": -285.0, "r²SCAN": -307.0, "PBEsol": -180.0}, {"member": "v_O, S = 1/2", "note": "on site 2 of O's 2 kinds (3 Hf at a mean 2.08 Å in the crystal); never the lowest charge", "HSE06": -290.0, "DD-PBE0": -284.0, "r²SCAN": -305.0, "PBEsol": -187.0}]}]}